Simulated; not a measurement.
{"title": "Diffusion of Sn through HfB₂, as an interstitial", "series": ["Guests in HfB₂, between the sites", "Sn in conducting borides, oxides and phosphides, between the sites"], "method": "Plane-wave PAW DFT in our DFT code, in a neutral periodic cell of the ideal crystal, of fixed size, at 0 K, with no zero-point energy or spin–orbit coupling. The learned potential PET-OMat-S 1.0 proposed starting structures, and gives none of the values. r²SCAN relaxed them with quicker settings: a 2×2×2 k-mesh, a smearing of 0.2 eV, coarser grids, larger cores for a host's late metals, and plane waves that fade out around 390 eV. r²SCAN's energies are single points at those structures, on a 5×5×5 mesh (interpolated from a coarser one) with that cutoff at 390 eV and a search for lower electronic and magnetic states, and are extrapolated from a smearing of 0.1 eV to none. PBEsol, RPBE and optB86b-vdW gave single points on the coarse mesh, with spin only where r²SCAN has moments and with those structures stretched to each one's own lattice, and take r²SCAN's correction for the mesh.", "search": "The potential found 23 forms and tried 165 paths between them. r²SCAN then made 35 relaxations, screened the saddles that could matter by single points, and made 28 climbing-image elastic bands, from bent starts. No saddle's vibrations were calculated. The search lets the guest push out a host atom that stays near, but adds no other defect to the ideal crystal. This is diffusion through the perfect lattice, while in a real film grain boundaries are often much faster.", "definitions": "The migration barrier is the highest saddle of the lowest path found on which the guest can travel without end, over the defect's lowest form. The highest saddle over the guest's own element is the solution energy plus the barrier. The guest comes from white (β) Sn. A relaxation volume is by how much the defect would swell the crystal at a fixed shape (which the bulk modulus also assumes), and directions are on the conventional cell's three axes.", "known_errors": "Interstitials' barriers in compounds haven't been checked against measurements. In tests, a final mesh 1.6 times as dense moved 9 barriers by 0.01 eV on average (0.4% of their size, and 0.03 eV at most), and 21 vacancies' formation energies by 0.03 eV on average (1.4% of their size, and 0.13 eV at most). Cells of twice the size moved 14 barriers by 0.09 eV on average (3.0% of their size, and 0.39 eV at most), and 12 vacancies' formation energies by 0.07 eV on average (2.3% of their size, and 0.29 eV at most). VASP in our DFT code's place moved 7 barriers by 0.01 eV on average (0.3% of their size, and 0.02 eV at most), and 4 vacancies' formation energies by 0.01 eV on average (0.3% of their size, and 0.02 eV at most). The search can miss a lower path or form. Of 53 routes that a test searched again, twice as hard and with other potentials, 4 ended with a saddle or a resting form over 0.1 eV lower, and 2 with one that much higher, by up to 23% of the barrier. ", "host": {"name": "HfB₂", "structure": "AlB₂ type", "space_group": "P6/mmm (191)", "r²SCAN lattice constants, Å": [3.137, 3.137, 3.479], "r²SCAN bulk modulus, GPa": 258, "supercell": "192 sites, at least 12.55 Å from their images", "formation energy, eV per atom": {"r²SCAN": -1.07, "PBEsol": -1.08, "RPBE": -0.98, "optB86b-vdW": -1.04}, "r²SCAN mean Bader charges, e": {"Hf": 1.7, "B": -0.85}, "r²SCAN chemical potentials, in eV from the pure elements'": {"Hf-rich": {"Hf": 0.0, "B": -1.6}, "B-rich": {"Hf": -3.21, "B": 0.0}}}, "values": {"migration barrier, eV": {"r²SCAN": 3.29, "PBEsol": 3.43, "RPBE": 3.05, "optB86b-vdW": 3.31}, "solution energy, eV": {"r²SCAN": 13.89, "PBEsol": 13.65, "RPBE": 13.37, "optB86b-vdW": 13.47}, "highest saddle over the guest's own element, eV": {"r²SCAN": 17.18, "PBEsol": 17.08, "RPBE": 16.42, "optB86b-vdW": 16.78}, "directions": "That barrier is for travel within the (0 0 1) plane or any equivalent.", "migration barrier in all three dimensions (an upper bound), eV": {"r²SCAN": 6.33, "PBEsol": 6.11, "RPBE": 6.08, "optB86b-vdW": 6.1}, "with the guest never resting on a host atom's site": {"lowest such form over the lowest of all, eV": {"r²SCAN": 5.43, "PBEsol": 5.17, "RPBE": 5.29, "optB86b-vdW": 5.21}, "migration barrier from that form, eV": {"r²SCAN": 0.97, "PBEsol": 0.94, "RPBE": 0.91, "optB86b-vdW": 0.93}}, "agreement": "r²SCAN, PBEsol, RPBE and optB86b-vdW put the migration barrier from 3.05 to 3.43 eV, a spread of 12% of r²SCAN's value."}, "rates": {"about": "Each is log₁₀ of a rate in s⁻¹, as ν exp(−E/kT) with that functional's energy. ν is 5.4 THz, the frequency in a sine-shaped well of the limiting hop's r²SCAN height, length and mass. That leaves out the entropy and the number of equivalent hops, which can add two or more decades, and an error of 0.1 eV is 0.75 decades at 400 °C.", "one interstitial's passages over the highest saddle": {"100 °C": {"r²SCAN": -31.7, "PBEsol": -33.5, "RPBE": -28.5, "optB86b-vdW": -31.9}, "400 °C": {"r²SCAN": -11.9, "PBEsol": -12.9, "RPBE": -10.1, "optB86b-vdW": -12.0}, "800 °C": {"r²SCAN": -2.7, "PBEsol": -3.4, "RPBE": -1.6, "optB86b-vdW": -2.8}}}, "the lowest form, in r²SCAN": {"form": "The guest is on a site of B, 0.01 Å from its centre. Empty or shared site: B (1.8 Å from the guest). An atom of B (2.2 Å from the guest) lies off the sites, 1.44 Å from an atom of B. An atom of B (2.2 Å from the guest) lies off the sites, 1.44 Å from an atom of B.", "guest's nearest atoms' distances, Å": {"B": [2.11, 2.11, 2.17, 2.18], "Hf": [2.65, 2.65, 2.69, 2.69, 2.69, 2.69]}, "guest's moment, μB": 0.0, "relaxation volume, Å³": 32.5, "atoms around the guest (x y z from it, Å)": "B 1.84 1.05 0.00; B -1.84 1.04 0.00; B 0.72 -2.05 0.00; B -0.72 -2.05 0.00; Hf 0.00 1.90 -1.84; Hf 0.00 1.90 1.84; Hf 1.72 -0.93 -1.84; Hf 1.72 -0.93 1.84; Hf -1.72 -0.93 1.85; Hf -1.72 -0.93 -1.85; B -1.61 2.75 0.00; B 1.61 2.75 0.00; B -3.23 0.01 0.00; B 3.23 0.01 0.00; B 1.98 -2.85 0.00; B -1.98 -2.85 0.00; B 0.00 0.00 -3.49; B 0.00 0.00 3.49"}, "the highest saddle, in r²SCAN": {"on a hop in which": "an atom of B moves 1.91 Å, an atom of B moves 1.91 Å and the guest moves 1.03 Å", "guest's nearest atoms' distances, Å": {"B": [2.35, 2.35, 2.49, 2.49, 2.65, 2.65], "Hf": [2.58, 2.61, 2.63, 2.75]}, "guest's Bader charge, e": -0.01, "guest's Bader volume, Å³": 16.3, "guest's moment, μB": 0.0, "relaxation volume, Å³": 35.8, "atoms around the guest (x y z from it, Å)": "B 1.77 -1.38 -0.67; B 0.31 -2.23 -0.67; B 0.73 2.38 0.07; B -2.43 0.55 0.07; Hf -0.88 1.52 -1.88; Hf -0.86 1.49 1.97; Hf 0.84 -1.46 2.02; B 2.57 -0.48 0.40; B -0.87 -2.47 0.40; Hf 0.68 -1.19 -2.38; Hf 2.30 1.35 -1.66; Hf -2.32 -1.32 -1.66; Hf 2.32 1.39 1.84; Hf -2.36 -1.32 1.84; B -0.82 3.23 0.07; B -2.39 2.32 0.07; B 2.54 -2.28 0.42; B 0.71 -3.34 0.42"}, "path": {"about": "Energies here are r²SCAN's with the quicker settings, over form A, which is the lowest with the final ones. These hops can be repeated without end, and each round advances the guest by 1.57 Å along [1 0 0] on average.", "forms": {"A": {"energy, eV": 0.0, "form": "The guest is on a site of B, 0.01 Å from its centre. Empty or shared site: B (1.8 Å from the guest). An atom of B (2.2 Å from the guest) lies off the sites, 1.44 Å from an atom of B. An atom of B (2.2 Å from the guest) lies off the sites, 1.44 Å from an atom of B."}, "B": {"energy, eV": -0.02, "form": "The guest is on a site of B, 0.13 Å from its centre. Empty or shared site: B (3.0 Å from the guest). An atom of B (2.5 Å from the guest) lies off the sites, 1.49 Å from an atom of B. An atom of B (3.4 Å from the guest) lies off the sites, 1.49 Å from an atom of B."}, "C": {"energy, eV": 0.17, "form": "The guest is on a site of B, 0.06 Å from its centre. Empty or shared site: B (3.1 Å from the guest). An atom of B (3.1 Å from the guest) lies off the sites, 1.44 Å from an atom of B. An atom of B (3.3 Å from the guest) lies off the sites, 1.44 Å from an atom of B."}, "D": {"energy, eV": 0.57, "form": "The guest is on a site of B, 0.03 Å from its centre. Empty or shared site: B (3.6 Å from the guest). An atom of B (3.1 Å from the guest) lies off the sites, 1.46 Å from an atom of B. An atom of B (4.0 Å from the guest) lies off the sites, 1.46 Å from an atom of B."}, "E": {"energy, eV": 1.96, "form": "The guest is on a site of B, 0.4 Å from its centre. Empty or shared sites: B (1.4 Å from the guest), B (2.8 Å from the guest), B (3.4 Å from the guest). An atom of B (2.3 Å from the guest) lies off the sites, 1.5 Å from an atom of B. An atom of B (3.1 Å from the guest) lies off the sites, 1.51 Å from an atom of B. An atom of B (3.3 Å from the guest) lies off the sites, 1.5 Å from an atom of B. An atom of B (3.7 Å from the guest) lies off the sites, 1.51 Å from an atom of B."}}, "hops": [{"from": "B", "to": "C", "in which": "an atom of B moves 0.92 Å", "top, eV": 0.35}, {"from": "C", "to": "A", "in which": "an atom of B moves 1.14 Å", "top, eV": 0.74}, {"from": "A", "to": "C", "in which": "an atom of B moves 1.14 Å", "top, eV": 0.74}, {"from": "C", "to": "D", "in which": "an atom of B moves 0.82 Å", "top, eV": 0.67}, {"from": "D", "to": "E", "in which": "an atom of B moves 1.71 Å", "top, eV": 2.5}, {"from": "E", "to": "E", "in which": "an atom of B moves 1.91 Å, an atom of B moves 1.91 Å and the guest moves 1.03 Å", "top, eV": 3.15}, {"from": "E", "to": "D", "in which": "an atom of B moves 1.71 Å", "top, eV": 2.5}, {"from": "D", "to": "C", "in which": "an atom of B moves 0.82 Å", "top, eV": 0.67}, {"from": "C", "to": "C", "in which": "an atom of B moves 0.82 Å and an atom of B moves 0.82 Å", "top, eV": 0.51}, {"from": "C", "to": "B", "in which": "an atom of B moves 0.92 Å", "top, eV": 0.35}]}, "run_times": ["r²SCAN relaxation of the perfect supercell, in our DFT code (192 atoms): 156 s on 16 vCPUs (AMD EPYC).", "r²SCAN single points at the full cutoff, on the fine mesh with a search for lower electronic states, and on the coarse mesh, in our DFT code (192 atoms): 618 s on 32 vCPUs (AMD EPYC).", "single points in PBEsol, RPBE, optB86b-vdW, in our DFT code (192 atoms): 311 s on 8 vCPUs (AMD EPYC).", "relaxations of a reference crystal or molecule in each functional, in our DFT code, 8 runs (2 to 36 atoms): 8 to 49 s each on 8 vCPUs (AMD EPYC).", "a search for forms and paths with the learned potential PET-OMat-S 1.0, which only proposes structures (193 atoms): 8,311 s on 8 vCPUs (Intel Xeon).", "a stretch of the search for the lowest path, which is many r²SCAN relaxations and elastic bands, in our DFT code (193 atoms): 1,421 s on one H100.", "r²SCAN single points at the full cutoff, on the fine mesh with a search for lower electronic states, and on the coarse mesh, in our DFT code, 6 runs (193 atoms): 42 to 53 s each on one H100.", "single points in PBEsol, RPBE, optB86b-vdW, in our DFT code (193 atoms): 50 s on one H100."]}